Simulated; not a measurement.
{"series": "OH replaced by X (6.7 per nm²), on amorphous HfO₂ with 6.7 OH per nm²", "what_changes": "the halogen X", "about": "These values are gathered from the members' own records, and the series may have further members that aren't given here. A pair of members is compared in the methods that have both. The methods disagree on it if two put it in opposite orders, each by more than any stated margin, and it's otherwise too close to tell if one is within that margin. Signs are counted likewise. A percentage is null where the mean size is within the margin. Agreement between methods doesn't show that they're right.", "quantities": [{"quantity": "the mean energy of OH(surface) + HX(g) → X(surface) + H₂O(g), in eV", "methods_and_checks": ["r²SCAN+rVV10, on the lowest structures that a search on learned potentials and DFT's relaxations found. A mean or a change counts from the starting surface. RPBE, rev-vdW-DF2 and HSE06 are single points on the r²SCAN+rVV10 structures and lattice, and of those only rev-vdW-DF2 has dispersion. The cell keeps the untreated lattice, so a modified layer can be strained. Energies have no zero-point, thermal or spin–orbit terms, and none is a barrier. These values haven't been checked against measurements."], "members": [{"member": "F", "note": "Back bonds broken in the cell, besides those of the atoms that were exchanged: 2. Added atoms that lie beneath a neighbour: 0. New bonds among the surface's own atoms: 2 Hf–O.", "r²SCAN+rVV10": -0.39, "RPBE": -0.47, "rev-vdW-DF2": -0.35, "HSE06": -0.41}, {"member": "Cl", "note": "Back bonds broken in the cell, besides those of the atoms that were exchanged: 2. Added atoms that lie beneath a neighbour: 0. New bonds among the surface's own atoms: 1 Hf–O.", "r²SCAN+rVV10": -0.08, "RPBE": -0.05, "rev-vdW-DF2": -0.07, "HSE06": -0.08}, {"member": "Br", "note": "Back bonds broken in the cell, besides those of the atoms that were exchanged: 1. Added atoms that lie beneath a neighbour: 0. Atoms other than H, N, O, S and halogens that lie over 1.2 Å from the starting places that they best match: 1 Hf (up to 5.7 Å). New bonds among the surface's own atoms: 3 Hf–O. New bonds to the starting surface's terminal groups aren't counted, though those can take part.", "r²SCAN+rVV10": -0.1, "RPBE": -0.07, "rev-vdW-DF2": -0.08, "HSE06": -0.09}], "agreement": {"margin": 0.03, "all methods": {"on_each_member's_sign": {"agree": 3, "disagree": 0}, "on_each_pair's_order": {"agree": 2, "disagree": 0, "too_close_to_tell": 1}}, "RPBE against r²SCAN+rVV10": {"on_each_member's_sign": {"agree": 3, "disagree": 0}, "on_each_pair's_order": {"agree": 2, "disagree": 0, "too_close_to_tell": 1}, "mean_difference": -0.00667, "mean_absolute_difference_as_percent_of_the_mean_size": 24.6, "mean_absolute_difference_in_changes_between_members_as_percent_of_their_mean_size": 35.5}, "rev-vdW-DF2 against r²SCAN+rVV10": {"on_each_member's_sign": {"agree": 3, "disagree": 0}, "on_each_pair's_order": {"agree": 2, "disagree": 0, "too_close_to_tell": 1}, "mean_difference": 0.0233, "mean_absolute_difference_as_percent_of_the_mean_size": 12.3, "mean_absolute_difference_in_changes_between_members_as_percent_of_their_mean_size": 9.7}, "HSE06 against r²SCAN+rVV10": {"on_each_member's_sign": {"agree": 3, "disagree": 0}, "on_each_pair's_order": {"agree": 2, "disagree": 0, "too_close_to_tell": 1}, "mean_difference": -0.00333, "mean_absolute_difference_as_percent_of_the_mean_size": 5.3, "mean_absolute_difference_in_changes_between_members_as_percent_of_their_mean_size": 9.7}}}, {"quantity": "the rise of the vacuum level over the slab's inside, in eV", "methods_and_checks": ["r²SCAN+rVV10, on the lowest structures that a search on learned potentials and DFT's relaxations found. A mean or a change counts from the starting surface. RPBE, rev-vdW-DF2 and HSE06 are single points on the r²SCAN+rVV10 structures and lattice, and of those only rev-vdW-DF2 has dispersion. The cell keeps the untreated lattice, so a modified layer can be strained. Energies have no zero-point, thermal or spin–orbit terms, and none is a barrier. These values haven't been checked against measurements. A rebuilt layer's shift of levels depends on the structure that its search ended in, which all the methods share. In 76 such layers a second search moved it by a mean 22% (0.24 eV) in r²SCAN+rVV10, and by up to 2 eV, with a change of sign. It moved 78 plain overlayers' shifts by a mean 4%, and seven of those by 0.05 to 0.5 eV."], "members": [{"member": "F", "r²SCAN+rVV10": 2.0, "RPBE": 1.91, "rev-vdW-DF2": 1.95, "HSE06": 2.06}, {"member": "Cl", "r²SCAN+rVV10": 2.23, "RPBE": 2.18, "rev-vdW-DF2": 2.13, "HSE06": 2.25}, {"member": "Br", "r²SCAN+rVV10": 2.09, "RPBE": 2.04, "rev-vdW-DF2": 1.97, "HSE06": 2.1}], "agreement": {"margin": 0.03, "all methods": {"on_each_member's_sign": {"agree": 3, "disagree": 0}, "on_each_pair's_order": {"agree": 2, "disagree": 0, "too_close_to_tell": 1}}, "RPBE against r²SCAN+rVV10": {"on_each_member's_sign": {"agree": 3, "disagree": 0}, "on_each_pair's_order": {"agree": 3, "disagree": 0}, "mean_difference": -0.0633, "mean_absolute_difference_as_percent_of_the_mean_size": 3.0, "mean_absolute_difference_in_changes_between_members_as_percent_of_their_mean_size": 17.4}, "rev-vdW-DF2 against r²SCAN+rVV10": {"on_each_member's_sign": {"agree": 3, "disagree": 0}, "on_each_pair's_order": {"agree": 2, "disagree": 0, "too_close_to_tell": 1}, "mean_difference": -0.09, "mean_absolute_difference_as_percent_of_the_mean_size": 4.3, "mean_absolute_difference_in_changes_between_members_as_percent_of_their_mean_size": 30.4}, "HSE06 against r²SCAN+rVV10": {"on_each_member's_sign": {"agree": 3, "disagree": 0}, "on_each_pair's_order": {"agree": 3, "disagree": 0}, "mean_difference": 0.03, "mean_absolute_difference_as_percent_of_the_mean_size": 1.4, "mean_absolute_difference_in_changes_between_members_as_percent_of_their_mean_size": 21.7}}}, {"quantity": "the energy to take off HfX₄(g), in eV", "methods_and_checks": ["r²SCAN+rVV10. Each value is one local removal from the lowest structure that a search found, with ligands from within 5 Å. What stays behind was only relaxed, so a value is an upper bound, and can jump by several eV between members with the atom that was within reach and how well its hole heals. All the methods share those structures, so their agreement doesn't make such a jump a trend in etching. None has been checked against a measurement. RPBE, rev-vdW-DF2 and HSE06 are single points on the r²SCAN+rVV10 structures and lattice, and of those only rev-vdW-DF2 has dispersion. The cell keeps the untreated lattice, so a modified layer can be strained. Energies have no zero-point, thermal or spin–orbit terms, and none is a barrier."], "members": [{"member": "F", "note": "Bonds cut: 3 Hf–O and 3 Hf–F. It had 3 of its 4 ligands, and took 1 from other atoms.", "r²SCAN+rVV10": 6.18, "RPBE": 3.96, "rev-vdW-DF2": 5.33, "HSE06": 5.35}, {"member": "Cl", "note": "Bonds cut: 2 Hf–O and 7 Hf–Cl. It had 4 of its 4 ligands, but by the net change it left 2 of those behind, and took 2 from other atoms.", "r²SCAN+rVV10": 4.69, "RPBE": 2.09, "rev-vdW-DF2": 4.05, "HSE06": 3.61}, {"member": "Br", "note": "Bonds cut: 2 Hf–O and 4 Hf–Br. It had 3 of its 4 ligands, but by the net change it left 1 of those behind, and took 2 from other atoms.", "r²SCAN+rVV10": 3.96, "RPBE": 0.95, "rev-vdW-DF2": 3.32, "HSE06": 2.49}], "agreement": {"margin": 0.03, "all methods": {"on_each_member's_sign": {"agree": 3, "disagree": 0}, "on_each_pair's_order": {"agree": 3, "disagree": 0}}, "RPBE against r²SCAN+rVV10": {"on_each_member's_sign": {"agree": 3, "disagree": 0}, "on_each_pair's_order": {"agree": 3, "disagree": 0}, "mean_difference": -2.61, "mean_absolute_difference_as_percent_of_the_mean_size": 52.8, "mean_absolute_difference_in_changes_between_members_as_percent_of_their_mean_size": 35.6}, "rev-vdW-DF2 against r²SCAN+rVV10": {"on_each_member's_sign": {"agree": 3, "disagree": 0}, "on_each_pair's_order": {"agree": 3, "disagree": 0}, "mean_difference": -0.71, "mean_absolute_difference_as_percent_of_the_mean_size": 14.4, "mean_absolute_difference_in_changes_between_members_as_percent_of_their_mean_size": 9.5}, "HSE06 against r²SCAN+rVV10": {"on_each_member's_sign": {"agree": 3, "disagree": 0}, "on_each_pair's_order": {"agree": 3, "disagree": 0}, "mean_difference": -1.13, "mean_absolute_difference_as_percent_of_the_mean_size": 22.8, "mean_absolute_difference_in_changes_between_members_as_percent_of_their_mean_size": 28.8}}}]}